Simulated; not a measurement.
{"subject": "Segregation of Pt to the Σ3 (112)[1-10] symmetric tilt boundary of Cu (fcc)", "series": ["Guests at the Σ3 (112)[1-10] symmetric tilt boundary of Cu (fcc), in which the guest changes", "Pt at the grain boundaries of Cu (fcc), in which the boundary changes", "Pt at the Σ3 (112)[1-10] symmetric tilt boundary of fcc metals, in which the host changes"], "method": "Plane-wave PAW r²SCAN, at a cutoff of 570 eV, with no spin–orbit coupling, zero-point energy or entropy. The periodic cell has 232 sites and one guest for every 0.63 nm² of the boundary, 8.0 Å from its images. Its size is fixed, and its second boundary, whose atoms are held, is 21.3 Å away. The learned potential PET-MAD proposed forms at the boundary from 25 starts. r²SCAN relaxed 7 of those forms, mostly the likeliest to be lowest. The perfect crystal, in a cell of 108 sites, was searched likewise. The starts had the guest both on sites and in holes, and an atom that it replaces goes to the perfect crystal. A guest beside a vacancy wasn't tried, and a large one may lie lower there. Relaxations ran to 0.015 eV/Å, looser than the program's default, on 6 k-points with a Gaussian smearing of 0.25 eV. Each energy is a single point on 21 k-points, at a smearing of 0.15 eV, with a search for lower electronic states, extrapolated to no smearing. In those the program solves a few k-points and interpolates to the rest, which isn't its default, and the search's trials take a coarser mesh. The other cells' meshes are about as dense. The other methods are such single points on r²SCAN's lowest structures, scaled to their own volume of Cu: PBEsol (360 eV, lengths × 0.9964) and RPBE (360 eV, lengths × 1.0269). Neighbours are an element's atoms up to 1.25 times as far as its nearest. A segregation energy is a form's energy less that of the guest's lowest form in the perfect crystal, so a negative one means that the boundary binds it. Whether the guest would dissolve or precipitate isn't tested.", "known_errors": "In our tests on 14 cases in metals, twice the area moved the lowest segregation energy by 0.04 eV on average (6% of the mean size, and at most 0.20 eV), and the change in the work of separation by 0.05 eV on average (5% of the mean size, and at most 0.39 eV). Harder searches on other potentials found a form over 0.05 eV lower, in the bulk or at the boundary, in none of 40 random cases, and on the faces in 1 of 40.", "lab_check": "This sort missed its lab check, of segregation energies in metals. Differences between guests' enthalpies in one metal were off by 0.43 eV, or 139% of their measured size. The median of three of our higher-energy boundaries stood for a polycrystal. Ours is the lowest site's energy at 0 K, while a measurement is made hot, and averages over many sites.", "clean_boundary": {"method": "r²SCAN", "crystal": "fcc", "sigma": 3, "disorientation_deg": 60.0, "energy_J_m2": 0.657, "excess_volume_A": 0.1, "work_of_separation_J_m2": 2.94, "roomiest_hole_radius_A": 1.91, "roomiest_hole_radius_in_the_bulk_A": 1.79, "repeat_in_coincidence_cells": 1, "found_by": "A search of 1,000 trials on interatomic potentials, ranked by the learned PET-MAD, varied the grains' slide, the boundary's number of atoms and its repeat, at the crystal's composition. r²SCAN relaxed the lowest candidates, and this is the lowest of those that ended soundly, or the simplest that ties with it."}, "in_the_perfect_crystal": [{"form": "in place of Cu", "r²SCAN": {"site_without_the_guest": {"neighbours": "12 Cu at a mean 2.53 Å", "Voronoi_volume_A3": 11.4}, "guest_to_neighbours_A": {"Cu": [2.57, 2.57, 2.57, 2.57, 2.57, 2.58, 2.58, 2.58, 2.58, 2.58, 2.58, 2.58]}, "guest_Voronoi_volume_A3": 12.1, "largest_move_of_the_host_A": 0.05, "guest_Bader_charge_e": -0.74}}], "at_the_boundary": [{"form": "in place of Cu, 1.6 Å from the plane (the roomiest site)", "such_places_per_nm2": 6.39, "r²SCAN": {"site_without_the_guest": {"neighbours": "13 Cu at a mean 2.60 Å", "Voronoi_volume_A3": 12.1}, "guest_to_neighbours_A": {"Cu": [2.57, 2.57, 2.57, 2.57, 2.6, 2.6, 2.62, 2.62, 2.67, 2.67, 2.69, 2.78, 2.78]}, "guest_Voronoi_volume_A3": 12.6, "largest_move_of_the_host_A": 0.13, "guest_Bader_charge_e": -0.73, "segregation_energy_eV": -0.14}}, {"form": "in place of Cu, 3.2 Å from the plane", "such_places_per_nm2": 6.39, "r²SCAN": {"site_without_the_guest": {"neighbours": "13 Cu at a mean 2.61 Å", "Voronoi_volume_A3": 12.0}, "guest_to_neighbours_A": {"Cu": [2.52, 2.52, 2.53, 2.57, 2.57, 2.59, 2.59, 2.7, 2.7, 2.74, 2.74, 2.82, 2.87]}, "guest_Voronoi_volume_A3": 12.6, "largest_move_of_the_host_A": 0.1, "guest_Bader_charge_e": -0.7, "segregation_energy_eV": -0.11}}, {"form": "in place of Cu, 0.9 Å from the plane", "such_places_per_nm2": 6.39, "r²SCAN": {"site_without_the_guest": {"neighbours": "12 Cu at a mean 2.58 Å", "Voronoi_volume_A3": 12.0}, "guest_to_neighbours_A": {"Cu": [2.52, 2.52, 2.53, 2.57, 2.57, 2.57, 2.57, 2.64, 2.75, 2.75, 2.84, 2.84, 3.02]}, "guest_Voronoi_volume_A3": 12.9, "largest_move_of_the_host_A": 0.14, "guest_Bader_charge_e": -0.69, "segregation_energy_eV": -0.08}}, {"form": "in place of Cu, 3.2 Å from the plane", "such_places_per_nm2": 6.39, "r²SCAN": {"site_without_the_guest": {"neighbours": "12 Cu at a mean 2.52 Å", "Voronoi_volume_A3": 11.3}, "guest_to_neighbours_A": {"Cu": [2.53, 2.53, 2.55, 2.55, 2.57, 2.57, 2.57, 2.57, 2.58, 2.59, 2.59, 2.69]}, "guest_Voronoi_volume_A3": 12.0, "largest_move_of_the_host_A": 0.16, "guest_Bader_charge_e": -0.75, "segregation_energy_eV": 0.01}}, {"form": "in place of Cu, 2.5 Å from the plane", "such_places_per_nm2": 6.39, "r²SCAN": {"site_without_the_guest": {"neighbours": "11 Cu at a mean 2.51 Å", "Voronoi_volume_A3": 11.7}, "guest_to_neighbours_A": {"Cu": [2.48, 2.53, 2.53, 2.57, 2.57, 2.58, 2.58, 2.58, 2.58, 2.61, 2.61]}, "guest_Voronoi_volume_A3": 12.5, "largest_move_of_the_host_A": 0.15, "guest_Bader_charge_e": -0.71, "segregation_energy_eV": 0.02}}, {"form": "in place of Cu, on the plane", "such_places_per_nm2": 6.39, "r²SCAN": {"site_without_the_guest": {"neighbours": "11 Cu at a mean 2.51 Å", "Voronoi_volume_A3": 11.7}, "guest_to_neighbours_A": {"Cu": [2.5, 2.54, 2.56, 2.56, 2.57, 2.57, 2.58, 2.58, 2.59, 2.59, 2.62]}, "guest_Voronoi_volume_A3": 12.6, "largest_move_of_the_host_A": 0.17, "guest_Bader_charge_e": -0.7, "segregation_energy_eV": 0.05}}, {"form": "in place of Cu, 0.9 Å from the plane (the tightest site)", "such_places_per_nm2": 6.39, "r²SCAN": {"site_without_the_guest": {"neighbours": "12 Cu at a mean 2.51 Å", "Voronoi_volume_A3": 11.0}, "guest_to_neighbours_A": {"Cu": [2.5, 2.5, 2.52, 2.52, 2.54, 2.54, 2.56, 2.56, 2.56, 2.56, 2.58, 2.77]}, "guest_Voronoi_volume_A3": 11.8, "largest_move_of_the_host_A": 0.27, "guest_Bader_charge_e": -0.75, "segregation_energy_eV": 0.18}}], "lowest_form": {"segregation_energy_eV": {"r²SCAN": -0.14, "PBEsol": -0.14, "RPBE": -0.08}, "agreement": "The methods agree on the sign. In r²SCAN, PBEsol and RPBE the boundary binds the guest. They span 0.06 eV, or 43% of the largest."}, "cohesion": {"method": "The cell is parted at the weakest cut that was found for the clean boundary (others may be as weak) by 13 Å of vacuum, with a dipole correction, and relaxed. The change in the work of separation is the guest's energy on the faces less that in its lowest form at the boundary (Rice and Wang's measure), so a positive one strengthens it and a negative one embrittles it. This is ideal brittle parting, with no plasticity, and it matters only as far as the guest gathers there. r²SCAN relaxed 3 of the potential's forms on the faces.", "lab_check": "This sort passed its lab check, of the sign of a guest's effect on cohesion in metals. Most of those measurements are loose, and the size of the change is unchecked.", "with_the_guest_in_its_lowest_form_on_or_just_under_either_face": {"form": "in place of Cu, 1.2 Å beneath the outermost plane of a face", "r²SCAN": {"site_without_the_guest": {"neighbours": "10 Cu at a mean 2.53 Å", "Voronoi_volume_A3": 14.7}, "guest_to_neighbours_A": {"Cu": [2.51, 2.52, 2.53, 2.57, 2.57, 2.6, 2.6, 2.61, 2.63, 2.63]}, "guest_Voronoi_volume_A3": 15.9, "largest_move_of_the_host_A": 0.11, "guest_Bader_charge_e": -0.71, "change_in_work_function_eV": 0.05, "segregation_energy_eV": -0.14}, "change_in_work_of_separation_eV_per_guest": {"r²SCAN": -0.01, "PBEsol": 0.02, "RPBE": 0.01}, "at_this_coverage": {"r²SCAN": {"J_m2": 0.0, "percent_of_the_clean_work": -0.1}}, "agreement": "In r²SCAN, PBEsol and RPBE the value is within 0.05 eV of zero."}, "with_the_guest_left_where_that_cut_finds_it": {"form": "in place of Cu, 0.5 Å beneath the outermost plane of a face, though open to the vacuum", "r²SCAN": {"site_without_the_guest": {"neighbours": "9 Cu at a mean 2.51 Å"}, "guest_to_neighbours_A": {"Cu": [2.53, 2.53, 2.54, 2.54, 2.56, 2.56, 2.58, 2.58, 2.59]}, "largest_move_of_the_host_A": 0.1, "guest_Bader_charge_e": -0.68, "change_in_work_function_eV": 0.06, "segregation_energy_eV": -0.05}, "change_in_work_of_separation_eV_per_guest": {"r²SCAN": 0.08, "PBEsol": 0.13, "RPBE": 0.09}, "at_this_coverage": {"r²SCAN": {"J_m2": 0.02, "percent_of_the_clean_work": 0.7}}, "agreement": "The methods agree on the sign. In r²SCAN, PBEsol and RPBE it raises the work of this parting, which isn't the easiest. They span 0.05 eV, or 38% of the largest."}}, "structure": {"about": "The lowest form at the boundary, relaxed in r²SCAN, in Å, from the guest outwards. The boundary is normal to z.", "cell": [[5.057, 6.193, 0.0], [-5.057, 6.193, 0.0], [0.0, 0.0, 42.538]], "atoms": "Pt 0.00 0.00 0.00; Cu -1.29 -2.18 0.45; Cu 1.29 -2.18 0.45; Cu -2.57 0.00 -0.01; Cu 2.57 0.00 -0.01; Cu 1.29 1.74 1.43; Cu -1.29 1.74 1.43; Cu -1.29 2.06 -0.99; Cu 1.29 2.06 -0.99; Cu -1.27 -0.02 -2.34; Cu 1.27 -0.02 -2.34; Cu 0.00 -2.09 -1.69; Cu 1.27 -0.51 2.42; Cu -1.27 -0.51 2.42; Cu 0.00 -2.62 2.51; Cu -2.53 -2.08 -1.68; Cu 2.53 -2.08 -1.68; Cu 0.00 2.04 -3.14; Cu 0.00 1.30 3.58; Cu 1.26 4.07 0.45; Cu -1.26 4.07 0.45; Cu 0.00 3.58 2.51; Cu 2.53 -2.62 2.51; Cu -2.53 -2.62 2.51; Cu 0.00 4.12 -1.68; Cu -3.79 -0.03 -2.32; Cu 3.80 -0.03 -2.32; Cu -1.26 -4.17 -0.98; Cu 1.26 -4.17 -0.98; Cu -2.53 2.04 -3.15; Cu 3.79 -0.52 2.42; Cu 2.54 2.04 -3.15; Cu -3.80 -0.52 2.42; Cu 0.00 -0.03 -4.56; Cu -1.26 -2.09 -3.86; Cu 1.27 -2.09 -3.86; Cu 2.53 1.29 3.59; Cu -2.54 1.29 3.59; Cu -0.01 -0.88 4.77; Cu 1.26 -4.48 1.43; Cu -1.26 -4.48 1.43; Cu -2.53 -0.03 -4.55; Cu 2.53 -0.03 -4.55; Cu 0.00 -4.16 -3.15; Cu 2.52 -0.88 4.77; Cu -2.53 -0.88 4.77; Cu 1.26 -2.97 4.54; Cu -1.27 -2.97 4.54; Cu 1.26 3.22 4.54; Cu -1.27 3.22 4.54; Cu -1.26 4.10 -3.85; Cu 1.27 4.10 -3.85; Cu -1.26 2.03 -5.32; Cu 1.27 2.03 -5.32; Cu 1.26 1.07 5.77; Cu -1.27 1.07 5.77; Cu 0.00 -4.90 3.59; Cu 0.00 -6.19 -0.01; Cu 0.00 -2.10 -6.04; Cu -2.53 -2.10 -6.03; Cu -1.26 -0.04 -6.75; Cu 1.27 -0.04 -6.75; Cu 2.53 -2.10 -6.03; Cu -1.26 -4.17 -5.33; Cu 1.27 -4.17 -5.33; Cu 3.79 1.07 5.77; Cu -3.80 1.07 5.77; Cu -0.01 5.31 4.79; Cu 0.00 4.09 -6.03; Cu 0.00 -3.08 6.61; Cu 1.26 -1.01 7.11; Cu -1.27 -1.01 7.11; Cu 0.00 3.12 6.61; Cu 0.00 6.16 -4.55; Cu 2.52 -3.08 6.61; Cu -2.53 -3.08 6.61; Cu -3.79 -0.04 -6.75; Cu 3.80 -0.04 -6.75; Cu 0.01 2.02 -7.51; Cu 0.00 1.02 7.96; Cu 3.79 -1.01 7.11; Cu -3.79 -1.01 7.11; Cu -2.52 2.02 -7.51; Cu 2.53 2.02 -7.51; Cu 2.52 1.02 7.96; Cu -2.53 1.02 7.96; Cu -1.26 -2.11 -8.22; Cu 1.27 -2.11 -8.22; Cu 0.01 -4.18 -7.51; Cu 0.01 -0.05 -8.95; Cu -1.26 4.08 -8.22; Cu 1.27 4.08 -8.22; Cu -2.52 -0.05 -8.95; Cu 2.54 -0.05 -8.95; Cu 1.26 3.09 8.73; Cu -1.27 3.09 8.73; Cu 1.26 -3.10 8.73; Cu -1.27 -3.10 8.73; Cu 0.00 -1.04 9.36; Cu 0.00 -5.17 7.96; Cu -2.53 -1.04 9.36; Cu 2.53 -1.04 9.36; Cu -1.26 2.01 -9.70; Cu 1.27 2.01 -9.70; Cu -1.26 1.02 10.15; Cu 1.26 1.02 10.15; Cu 0.01 -2.13 -10.40; Cu -1.26 -4.19 -9.70; Cu 1.27 -4.19 -9.70; Cu 0.00 5.15 9.36; Cu 0.01 6.14 -8.95; Cu -3.79 1.02 10.15; Cu 3.79 1.02 10.15; Cu -2.52 -2.12 -10.40; Cu 2.54 -2.12 -10.40; Cu 0.01 4.07 -10.40; Cu -1.25 -0.06 -11.13; Cu 1.27 -0.06 -11.13; Cu 0.00 3.08 10.89; Cu 0.00 -3.11 10.89; Cu -2.53 3.08 10.89; Cu 2.53 3.08 10.89; Cu -1.26 -1.05 11.58; Cu 1.27 -1.05 11.58; Cu -3.78 -0.06 -11.13; Cu 3.80 -0.06 -11.13; Cu 0.01 1.99 -11.91; Cu -3.79 -1.05 11.58; Cu 3.80 -1.05 11.58; Cu -2.52 1.99 -11.91; Cu 2.54 1.99 -11.91; Cu 0.00 1.02 12.34; Cu 0.01 -4.20 -11.91; Cu -2.53 1.02 12.34; Cu 2.53 1.02 12.34; Cu -1.25 -2.14 -12.56; Cu 1.27 -2.14 -12.56; Cu -1.25 4.05 -12.56; Cu 1.27 4.05 -12.56; Cu 0.01 -0.07 -13.32; Cu 0.00 -5.18 12.33; Cu -1.26 3.08 13.07; Cu 1.27 3.08 13.07; Cu -1.26 -3.11 13.07; Cu 1.27 -3.11 13.07; Cu -2.52 -0.07 -13.32; Cu 2.54 -0.07 -13.32; Cu 0.01 -1.05 13.77; Cu -2.52 -1.05 13.77; Cu 2.53 -1.05 13.77; Cu -1.25 1.96 -14.16; Cu 1.28 1.96 -14.16; Cu -1.26 1.01 14.53; Cu 1.27 1.01 14.53; Cu 0.01 6.12 -13.32; Cu 0.00 5.15 13.77; Cu -1.25 -4.23 -14.16; Cu 1.28 -4.23 -14.16; Cu 0.01 -2.16 -14.68; Cu -3.79 1.01 14.53; Cu 3.80 1.01 14.53; Cu -2.52 -2.16 -14.69; Cu 2.54 -2.16 -14.68; Cu 0.01 4.03 -14.69; Cu 0.01 3.08 15.25; Cu -1.25 -0.12 -15.51; Cu 1.28 -0.12 -15.51; Cu 0.01 -3.11 15.25; Cu -2.52 3.08 15.25; Cu 2.53 3.08 15.25; Cu -3.78 -0.12 -15.51; Cu 3.81 -0.12 -15.51; Cu -1.26 -1.05 15.96; Cu 1.27 -1.05 15.96; Cu -3.79 -1.05 15.96; Cu 3.80 -1.05 15.96; Cu 0.01 1.84 -16.48; Cu 0.01 1.01 16.74; Cu -2.51 1.84 -16.48; Cu 2.54 1.84 -16.48; Cu -2.52 1.01 16.73; Cu 2.54 1.01 16.73; Cu -1.25 -2.26 -16.76; Cu 1.28 -2.26 -16.76; Cu 0.01 -4.35 -16.48; Cu -1.25 3.93 -16.76; Cu 1.28 3.93 -16.76; Cu 0.01 -5.18 16.73; Cu 0.01 -0.32 -17.69; Cu -1.26 3.07 17.43; Cu 1.27 3.07 17.43; Cu -1.26 -3.12 17.43; Cu 1.27 -3.12 17.43; Cu -2.52 -0.32 -17.69; Cu 2.54 -0.32 -17.69; Cu 0.01 -1.05 18.13; Cu -2.52 -1.05 18.14; Cu 2.54 -1.05 18.13; Cu 0.01 5.87 -17.69; Cu 0.01 5.15 18.14; Cu -1.25 1.50 -18.84; Cu 1.28 1.50 -18.84; Cu 0.01 -2.59 -18.79; Cu -1.25 1.01 18.96; Cu 1.27 1.01 18.96; Cu 0.01 3.60 -18.79; Cu -2.52 -2.59 -18.79; Cu 2.54 -2.59 -18.79; Cu -3.78 1.50 -18.84; Cu 3.80 1.50 -18.84; Cu -3.78 1.01 18.96; Cu 3.80 1.01 18.96; Cu 0.01 3.07 19.59; Cu 0.01 -3.13 19.59; Cu -1.25 -0.73 -19.85; Cu 1.28 -0.73 -19.85; Cu -2.52 3.07 19.59; Cu 2.54 3.07 19.59; Cu -3.78 -0.73 -19.85; Cu 3.80 -0.73 -19.85; Cu -1.25 -1.05 20.30; Cu 1.28 -1.05 20.30; Cu -3.78 -1.05 20.30; Cu 3.80 -1.05 20.30; Cu -1.25 -3.09 -20.83; Cu 1.28 -3.09 -20.83; Cu -1.25 3.11 -20.83; Cu 1.28 3.11 -20.83; Cu 0.01 0.98 21.27; Cu -2.52 0.98 21.27; Cu 2.54 0.98 21.27; Cu 0.01 -5.22 21.27"}, "run_times": ["relaxations with the learned potential PET-MAD, which propose the guest's sites, 3 runs (108 to 232 atoms): 122 to 397 s each on 16 vCPUs (AMD EPYC, Intel Xeon).", "r²SCAN relaxation, 4 runs (108 to 109 atoms): 110 to 1,784 s each on 8 vCPUs (AMD EPYC, Intel Xeon).", "r²SCAN single point, with a search for lower electronic states, in the DFT code, 8 runs (108 to 232 atoms): 41 to 238 s each on one H100.", "PBEsol stresses of the perfect crystal, for its lattice, in the DFT code (1 atoms): 4 s on 16 vCPUs (AMD EPYC).", "PBEsol single point, with a search for lower electronic states, in the DFT code, 2 runs (108 atoms): 552 to 699 s each on 8 vCPUs (AMD EPYC, Intel Xeon).", "RPBE stresses of the perfect crystal, for its lattice, in the DFT code (1 atoms): 5 s on 16 vCPUs (AMD EPYC).", "RPBE single point, with a search for lower electronic states, in the DFT code, 2 runs (108 atoms): 526 to 604 s each on 8 vCPUs (AMD EPYC).", "r²SCAN relaxation, 12 runs (232 atoms): 310 to 1,276 s each on 32 vCPUs (AMD EPYC, Intel Xeon).", "r²SCAN single point, with a search for lower electronic states, in the DFT code, 5 runs (232 atoms): 1,613 to 3,647 s each on 32 vCPUs (AMD EPYC, Intel Xeon).", "PBEsol single point, with a search for lower electronic states, in the DFT code, 2 runs (232 atoms): 765 to 2,554 s each on 32 vCPUs (AMD EPYC, Intel Xeon).", "RPBE single point, with a search for lower electronic states, in the DFT code, 2 runs (232 atoms): 620 to 878 s each on 32 vCPUs (AMD EPYC, Intel Xeon).", "r²SCAN relaxation, 2 runs (232 atoms): 25 to 36 s each on one H100.", "PBEsol single point, with a search for lower electronic states, in the DFT code, 3 runs (232 atoms): 53 to 55 s each on one H100.", "RPBE single point, with a search for lower electronic states, in the DFT code, 3 runs (232 atoms): 58 to 60 s each on one H100."]}